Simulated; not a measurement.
{"subject": "Segregation of W to the Σ3 (112)[1-10] symmetric tilt boundary of Ir (fcc)", "series": ["Guests at the Σ3 (112)[1-10] symmetric tilt boundary of Ir (fcc), in which the guest changes", "W at the grain boundaries of Ir (fcc), in which the boundary changes", "W at the Σ3 (112)[1-10] symmetric tilt boundary of fcc metals, in which the host changes"], "method": "Plane-wave PAW r²SCAN, at a cutoff of 570 eV, with no spin–orbit coupling, zero-point energy or entropy. The periodic cell has 128 sites and one guest for every 0.72 nm² of the boundary, 8.6 Å from its images. Its size is fixed, and its second boundary, whose atoms are held, is 12.8 Å away. The learned potential PET-MAD proposed forms at the boundary from 20 starts. r²SCAN relaxed 6 of those forms, mostly the likeliest to be lowest. The perfect crystal, in a cell of 108 sites, was searched likewise. The starts had the guest both on sites and in holes, and an atom that it replaces goes to the perfect crystal. One of the forms at the boundary came instead from our search for this guest's hops. A guest beside a vacancy wasn't tried, and a large one may lie lower there. Relaxations ran to 0.015 eV/Å, looser than the program's default, on 5 k-points with a Gaussian smearing of 0.25 eV. Each energy is a single point on 31 k-points, at a smearing of 0.15 eV, with a search for lower electronic states, extrapolated to no smearing. In those the program solves a few k-points and interpolates to the rest, which isn't its default, and the search's trials take a coarser mesh. The other cells' meshes are about as dense. The other methods are such single points on r²SCAN's lowest structures, scaled to their own volume of Ir: PBEsol (330 eV, lengths × 0.9959) and RPBE (330 eV, lengths × 1.011). Neighbours are an element's atoms up to 1.25 times as far as its nearest. A segregation energy is a form's energy less that of the guest's lowest form in the perfect crystal, so a negative one means that the boundary binds it. Whether the guest would dissolve or precipitate isn't tested.", "known_errors": "In our tests on 14 cases in metals, twice the area moved the lowest segregation energy by 0.04 eV on average (6% of the mean size, and at most 0.20 eV), and the change in the work of separation by 0.05 eV on average (5% of the mean size, and at most 0.39 eV). Harder searches on other potentials found a form over 0.05 eV lower, in the bulk or at the boundary, in none of 40 random cases, and on the faces in 1 of 40.", "lab_check": "This sort missed its lab check, of segregation energies in metals. Differences between guests' enthalpies in one metal were off by 0.43 eV, or 139% of their measured size. The median of three of our higher-energy boundaries stood for a polycrystal. Ours is the lowest site's energy at 0 K, while a measurement is made hot, and averages over many sites.", "clean_boundary": {"method": "r²SCAN", "crystal": "fcc", "sigma": 3, "disorientation_deg": 60.0, "energy_J_m2": 0.97, "excess_volume_A": 0.23, "work_of_separation_J_m2": 4.98, "roomiest_hole_radius_A": 2.07, "roomiest_hole_radius_in_the_bulk_A": 1.92, "repeat_in_coincidence_cells": 1, "found_by": "A search of 2,336 trials on interatomic potentials, ranked by the learned PET-MAD, varied the grains' slide, the boundary's number of atoms and its repeat, at the crystal's composition. r²SCAN relaxed the lowest candidates, and this is the lowest of those that ended soundly, or the simplest that ties with it."}, "in_the_perfect_crystal": [{"form": "in place of Ir", "r²SCAN": {"site_without_the_guest": {"neighbours": "12 Ir at a mean 2.72 Å", "Voronoi_volume_A3": 14.2}, "guest_to_neighbours_A": {"Ir": [2.7, 2.7, 2.7, 2.7, 2.7, 2.7, 2.7, 2.7, 2.7, 2.7, 2.7, 2.7]}, "guest_Voronoi_volume_A3": 14.0, "largest_move_of_the_host_A": 0.03, "guest_Bader_charge_e": 1.37}}], "at_the_boundary": [{"form": "in place of Ir, 4.4 Å from the plane", "such_places_per_nm2": 11.05, "r²SCAN": {"site_without_the_guest": {"neighbours": "12 Ir at a mean 2.72 Å", "Voronoi_volume_A3": 14.3}, "guest_to_neighbours_A": {"Ir": [2.67, 2.67, 2.67, 2.7, 2.7, 2.71, 2.71, 2.73, 2.73, 2.74, 2.74, 2.78]}, "guest_Voronoi_volume_A3": 14.1, "largest_move_of_the_host_A": 0.03, "guest_Bader_charge_e": 1.37, "segregation_energy_eV": -0.05}}, {"form": "in place of Ir, 2.8 Å from the plane (the tightest site)", "such_places_per_nm2": 11.05, "r²SCAN": {"site_without_the_guest": {"neighbours": "12 Ir at a mean 2.71 Å", "Voronoi_volume_A3": 14.1}, "guest_to_neighbours_A": {"Ir": [2.65, 2.65, 2.66, 2.68, 2.68, 2.7, 2.7, 2.7, 2.75, 2.75, 2.75, 2.76]}, "guest_Voronoi_volume_A3": 14.0, "largest_move_of_the_host_A": 0.05, "guest_Bader_charge_e": 1.35, "segregation_energy_eV": 0.1}}, {"form": "in place of Ir, 1.4 Å from the plane", "such_places_per_nm2": 11.05, "r²SCAN": {"site_without_the_guest": {"neighbours": "11 Ir at a mean 2.68 Å", "Voronoi_volume_A3": 14.3}, "guest_to_neighbours_A": {"Ir": [2.6, 2.6, 2.66, 2.66, 2.66, 2.69, 2.69, 2.72, 2.73, 2.73, 2.73]}, "guest_Voronoi_volume_A3": 14.3, "largest_move_of_the_host_A": 0.05, "guest_Bader_charge_e": 1.35, "segregation_energy_eV": 0.15}}, {"form": "in place of Ir, 3.7 Å from the plane", "such_places_per_nm2": 11.05, "r²SCAN": {"site_without_the_guest": {"neighbours": "12 Ir at a mean 2.72 Å", "Voronoi_volume_A3": 14.2}, "guest_to_neighbours_A": {"Ir": [2.67, 2.68, 2.68, 2.68, 2.69, 2.7, 2.7, 2.71, 2.71, 2.74, 2.74, 2.76]}, "guest_Voronoi_volume_A3": 14.0, "largest_move_of_the_host_A": 0.03, "guest_Bader_charge_e": 1.35, "segregation_energy_eV": 0.18}}, {"form": "in place of Ir, 0.5 Å from the plane", "such_places_per_nm2": 11.05, "r²SCAN": {"site_without_the_guest": {"neighbours": "10 Ir at a mean 2.69 Å", "Voronoi_volume_A3": 15.2}, "guest_to_neighbours_A": {"Ir": [2.62, 2.62, 2.66, 2.66, 2.67, 2.67, 2.69, 2.72, 2.72, 2.77]}, "guest_Voronoi_volume_A3": 15.1, "largest_move_of_the_host_A": 0.04, "guest_Bader_charge_e": 1.36, "segregation_energy_eV": 0.35}}, {"form": "in place of Ir, 2.0 Å from the plane (the roomiest site)", "such_places_per_nm2": 11.05, "r²SCAN": {"site_without_the_guest": {"neighbours": "11 Ir at a mean 2.73 Å", "Voronoi_volume_A3": 15.3}, "guest_to_neighbours_A": {"Ir": [2.67, 2.69, 2.69, 2.7, 2.7, 2.72, 2.73, 2.73, 2.73, 2.78, 2.83]}, "guest_Voronoi_volume_A3": 15.2, "largest_move_of_the_host_A": 0.04, "guest_Bader_charge_e": 1.33, "segregation_energy_eV": 0.39}}], "lowest_form": {"segregation_energy_eV": {"r²SCAN": -0.05, "PBEsol": -0.06, "RPBE": -0.05}, "agreement": "In PBEsol the boundary binds the guest. In r²SCAN and RPBE the value is within 0.05 eV of zero. They span 0.01 eV, or 17% of the largest."}, "cohesion": {"method": "The cell is parted at the weakest cut that was found for the clean boundary (others may be as weak) by 13 Å of vacuum, with a dipole correction, and relaxed. The change in the work of separation is the guest's energy on the faces less that in its lowest form at the boundary (Rice and Wang's measure), so a positive one strengthens it and a negative one embrittles it. This is ideal brittle parting, with no plasticity, and it matters only as far as the guest gathers there. r²SCAN relaxed 3 of the potential's forms on the faces.", "lab_check": "This sort passed its lab check, of the sign of a guest's effect on cohesion in metals. Most of those measurements are loose, and the size of the change is unchecked.", "with_the_guest_in_its_lowest_form_on_or_just_under_either_face": {"form": "in place of Ir, 2.1 Å beneath the outermost plane of a face", "r²SCAN": {"site_without_the_guest": {"neighbours": "12 Ir at a mean 2.70 Å", "Voronoi_volume_A3": 13.9}, "guest_to_neighbours_A": {"Ir": [2.56, 2.56, 2.68, 2.69, 2.69, 2.7, 2.73, 2.73, 2.73, 2.73, 2.74, 2.75]}, "guest_Voronoi_volume_A3": 13.8, "largest_move_of_the_host_A": 0.04, "guest_Bader_charge_e": 1.42, "change_in_work_function_eV": -0.07, "segregation_energy_eV": -0.18}, "change_in_work_of_separation_eV_per_guest": {"r²SCAN": -0.13, "PBEsol": -0.12, "RPBE": -0.12}, "at_this_coverage": {"r²SCAN": {"J_m2": -0.03, "percent_of_the_clean_work": -0.6}}, "agreement": "The methods agree on the sign. In r²SCAN, PBEsol and RPBE it lowers the work of separation of the boundary. They span 0.01 eV, or 8% of the largest."}, "with_the_guest_left_where_that_cut_finds_it": "That cut misses the guest, which stays 3.7 Å under a face."}, "structure": {"about": "The lowest form at the boundary, relaxed in r²SCAN, in Å, from the guest outwards. The boundary is normal to z.", "cell": [[5.438, 6.66, 0.0], [-5.438, 6.66, 0.0], [0.0, 0.0, 25.569]], "atoms": "W 0.00 0.00 0.00; Ir -1.36 -2.20 0.65; Ir 1.36 -2.20 0.65; Ir 0.00 2.20 1.51; Ir 2.70 0.01 -0.04; Ir -2.70 0.01 -0.04; Ir -1.38 0.03 2.34; Ir 1.37 0.03 2.34; Ir 1.35 2.21 -0.85; Ir -1.35 2.21 -0.85; Ir 1.35 0.01 -2.38; Ir -1.35 0.01 -2.38; Ir 0.00 -2.22 -1.67; Ir 0.00 -2.21 2.98; Ir 2.71 2.20 1.52; Ir -2.72 2.20 1.52; Ir -2.71 -2.21 -1.69; Ir 2.71 -2.21 -1.69; Ir 0.00 2.21 -3.21; Ir 2.72 -2.22 2.98; Ir -2.73 -2.22 2.98; Ir 1.35 2.28 3.82; Ir -1.36 2.28 3.82; Ir 0.00 -4.44 1.51; Ir -1.36 4.45 0.66; Ir 1.36 4.45 0.66; Ir 4.08 0.02 2.34; Ir -4.08 0.02 2.34; Ir 1.36 -4.44 -0.86; Ir -1.36 -4.44 -0.86; Ir 4.08 0.01 -2.39; Ir -4.08 0.01 -2.39; Ir 0.00 -0.02 -4.73; Ir 0.00 4.43 -1.67; Ir -2.72 2.22 -3.20; Ir 2.72 2.22 -3.20; Ir -1.35 -2.23 -4.03; Ir 1.36 -2.23 -4.03; Ir 1.35 -1.07 4.90; Ir -1.36 -1.07 4.90; Ir 0.00 4.46 2.99; Ir -2.73 -0.01 -4.75; Ir 2.73 -0.01 -4.75; Ir 0.00 -4.46 -3.22; Ir 0.00 1.11 5.73; Ir 1.36 -4.38 3.81; Ir -1.36 -4.38 3.81; Ir -1.36 4.43 -4.03; Ir 1.36 4.43 -4.03; Ir -1.36 2.21 -5.58; Ir 1.36 2.21 -5.58; Ir 2.72 1.11 5.73; Ir -2.72 1.11 5.73; Ir 4.07 -1.06 4.90; Ir -4.08 -1.06 4.90; Ir 0.00 -6.65 -0.04; Ir 0.00 -2.25 -6.42; Ir -1.36 -0.01 -7.05; Ir 1.36 -0.01 -7.05; Ir -1.35 -4.45 -5.59; Ir 1.36 -4.45 -5.59; Ir 0.00 -1.12 7.21; Ir 1.36 -3.32 6.37; Ir -1.36 -3.32 6.37; Ir 1.36 3.35 6.37; Ir -1.36 3.35 6.37; Ir -2.72 -2.25 -6.42; Ir 2.72 -2.25 -6.42; Ir 2.72 -1.12 7.20; Ir -2.72 -1.12 7.20; Ir 0.00 4.41 -6.41; Ir 0.00 -5.55 5.72; Ir -4.08 -0.01 -7.05; Ir 4.08 -0.01 -7.05; Ir 0.00 6.64 -4.73; Ir 0.00 2.15 -7.89; Ir -1.36 1.11 8.05; Ir 1.36 1.11 8.05; Ir -2.72 2.15 -7.89; Ir 2.72 2.15 -7.89; Ir 0.00 -1.17 -8.97; Ir 0.00 -4.50 -7.89; Ir 0.00 5.55 7.20; Ir 4.08 1.11 8.05; Ir -4.08 1.11 8.05; Ir 0.00 3.33 8.75; Ir 0.00 -3.33 8.75; Ir -2.72 -1.18 -8.97; Ir 2.72 -1.17 -8.97; Ir -1.36 -1.12 9.57; Ir 1.36 -1.12 9.57; Ir 2.72 3.33 8.75; Ir -2.72 3.33 8.75; Ir -1.36 3.32 -9.80; Ir 1.36 3.32 -9.80; Ir -1.36 -3.34 -9.80; Ir 1.36 -3.34 -9.80; Ir 0.00 1.09 10.39; Ir -4.08 -1.12 9.57; Ir 4.08 -1.12 9.57; Ir 0.00 1.08 -10.44; Ir 0.00 5.48 -8.97; Ir -2.72 1.09 10.39; Ir 2.72 1.09 10.39; Ir -2.72 1.08 -10.44; Ir 2.72 1.08 -10.44; Ir -1.36 -1.12 -11.27; Ir 1.36 -1.12 -11.27; Ir -1.36 -3.33 11.11; Ir 1.36 -3.33 11.11; Ir 1.36 3.33 11.11; Ir -1.36 3.33 11.11; Ir 0.00 -5.57 10.39; Ir 0.00 -5.58 -10.44; Ir 0.00 -1.12 11.92; Ir -4.08 -1.12 -11.27; Ir 4.08 -1.12 -11.27; Ir -2.72 -1.12 11.93; Ir 2.72 -1.12 11.93; Ir 0.00 3.31 -12.13; Ir 0.00 -3.35 -12.13; Ir -2.72 3.31 -12.13; Ir 2.72 3.31 -12.13; Ir -1.36 1.09 12.74; Ir 1.36 1.09 12.74; Ir 0.00 5.54 11.92; Ir -4.08 1.10 12.74; Ir 4.08 1.10 12.74"}, "run_times": ["relaxations with the learned potential PET-MAD, which propose the guest's sites, 3 runs (108 to 128 atoms): 211 to 240 s each on 16 vCPUs (AMD EPYC, Intel Xeon).", "r²SCAN relaxation, 4 runs (108 to 109 atoms): 135 to 548 s each on 8 vCPUs (AMD EPYC).", "r²SCAN single point, with a search for lower electronic states, in the DFT code (108 atoms): 302 s on 16 vCPUs (AMD EPYC).", "r²SCAN single point, with a search for lower electronic states, in the DFT code, 9 runs (108 to 128 atoms): 51 to 94 s each on one H100.", "PBEsol stresses of the perfect crystal, for its lattice, in the DFT code (1 atoms): 5 s on 16 vCPUs (AMD EPYC).", "PBEsol single point, with a search for lower electronic states, in the DFT code, 2 runs (108 atoms): 139 to 269 s each on 8 vCPUs (AMD EPYC).", "RPBE stresses of the perfect crystal, for its lattice, in the DFT code (1 atoms): 5 s on 16 vCPUs (AMD EPYC).", "RPBE single point, with a search for lower electronic states, in the DFT code, 2 runs (108 atoms): 145 to 273 s each on 8 vCPUs (AMD EPYC).", "r²SCAN relaxation (128 atoms): 15 s on one H200.", "r²SCAN relaxation, 7 runs (128 atoms): 253 to 1,039 s each on 16 vCPUs (AMD EPYC, Intel Xeon).", "r²SCAN relaxation, 5 runs (128 atoms): 12 to 24 s each on one H100.", "r²SCAN single point, with a search for lower electronic states, in the DFT code, 2 runs (128 atoms): 47 to 75 s each on one H200.", "PBEsol single point, with a search for lower electronic states, in the DFT code, 3 runs (128 atoms): 21 to 29 s each on one H100.", "PBEsol single point, with a search for lower electronic states, in the DFT code, 2 runs (128 atoms): 24 to 28 s each on one H200.", "RPBE single point, with a search for lower electronic states, in the DFT code, 3 runs (128 atoms): 20 to 30 s each on one H100.", "RPBE single point, with a search for lower electronic states, in the DFT code, 2 runs (128 atoms): 25 to 26 s each on one H200."]}